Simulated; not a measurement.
{"formula": "LaPt4Ga", "space_group": "Cmmm", "property": "orbital make-up of the electronic states", "method": {"name": "r²SCAN, with Löwdin's projections of the states", "program": "our DFT code", "known_error": "In our tests on 61 crystals, our DFT code and VASP agreed within 0.05 eV on a centre and 1 point on a share nine times in ten, but another choice of orbitals often changes a share by 10 to 60% of itself, and typically moves a centre by 0.1 eV, or by 0.3 for an early metal's d and 0.7 for a metal's p."}, "notes": ["Our DFT code projects the states on free atoms' orbitals, made orthogonal by Löwdin's method, and our own script averages over energy, so counts and shares are approximate.", "A shell's centre is the mean energy of the middle 80% of its filled states, over all its element's atoms, and its marks are the means around their 10% and 90% points. Its count includes its share of the bonds, so a formally empty shell has one too.", "Energies are from the Fermi level, and states are counted down to −12 eV, or −17 for La 5d, Ga 4s and Ga 4p. A shell may have gaps between its marks, so its centre is a mean and needn't be a level. Weight in a distant band can pull a mark far out, and the centre too.", "Densities of states are of both spins, and are converged to about 5%, except beside narrow peaks and in dips. Those at the Fermi level are averaged over about 0.1 eV, so beside a steep edge they take in its tail.", "The rest of the states lies in shells that aren't named, such as most elements' outer s, or in no orbital, as between the atoms. Most metals' empty p shells aren't projected on, so their neighbours' counts and shares take in part of that weight.", "The d shell of La is wide enough to take in part of the neighbours' states, so its weight in the filled states and at the Fermi level can be too high.", "The f shell of La is empty in the free atom, so its count is mixed in from other states, and its weight in the filled states and at the Fermi level depends much on the projection.", "These states are calculated without spin–orbit coupling, which would split Pt 5d."], "values": {"filled_shells": {"La 5d": {"electrons_per_atom": 2.0, "centre_eV": -3.41, "lower_mark_eV": -6.5, "upper_mark_eV": -0.8}, "La 4f": {"electrons_per_atom": 0.2, "centre_eV": -2.39, "lower_mark_eV": -5.0, "upper_mark_eV": -0.6}, "Pt 5d": {"electrons_per_atom": 9.0, "centre_eV": -3.36, "lower_mark_eV": -5.6, "upper_mark_eV": -1.3}, "Ga 4s": {"electrons_per_atom": 1.2, "centre_eV": -7.65, "lower_mark_eV": -9.5, "upper_mark_eV": -2.3}, "Ga 4p": {"electrons_per_atom": 2.3, "centre_eV": -4.19, "lower_mark_eV": -7.1, "upper_mark_eV": -0.9}}, "states_at_the_fermi_level_per_eV_per_atom": 0.27, "mean_states_per_eV_per_atom_in_ranges_from_the_fermi_level": {"−1.5 to 0 eV": 0.7, "−0.3 to 0 eV": 0.28, "0 to 0.3 eV": 0.32, "0 to 1.5 eV": 0.46}, "shares_at_the_fermi_level_percent": {"Pt 5d": 51, "La 5d": 15, "Ga 4p": 13, "Ga 4s": 2, "La 4f": 2, "the rest": 17}, "states_at_the_fermi_level_per_eV_per_atom_of_its_element": {"La 5d": 0.24, "La 4f": 0.032, "Pt 5d": 0.2, "Ga 4s": 0.038, "Ga 4p": 0.21}}, "structure": {"cell": {"a": 5.619, "b": 8.907, "c": 4.408}, "sites": [["La", "2a", 0, 0, 0], ["Pt", "4f", 0.25, 0.25, 0.5], ["Pt", "4i", 0, 0.3377, 0], ["Ga", "2c", 0.5, 0, 0.5]], "relaxed_in": "r²SCAN", "starting_structure": "a guess, made by putting other elements into another crystal's structure, and relaxing or resizing it with learned potentials"}, "ground_state": {"method": "r²SCAN", "program": "our DFT code", "energy_above_hull_meV_per_atom": 0, "magnetic_order": "none"}, "notes_on_the_results": {"notes": ["Within 1.5 eV of the Fermi level the density of states, per eV and atom and averaged over about 0.1 eV, is highest (1.34) at −1.45 eV. Within 1.5 eV of the Fermi level it is lowest (0.25) at −0.05 eV."]}, "run_times": {"this_property": ["Our DFT code, r²SCAN single point with density of states (6 atoms, 8×8×8 k-mesh, 2,940-point k-mesh for the density of states): 18 s on 16 vCPUs (AMD EPYC)."]}}